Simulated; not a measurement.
{"step": "MoCl* + H* → Mo* + HCl*", "face": "hexagonal MoSi₂(10-11)", "method": "r²SCAN+rVV10 single points in two plane-wave PAW programs, our DFT code and VASP 6.6.1 (at 600 eV, mostly on its GW or hard potentials, with real-space projectors and from a rough start in RPBE), on a saddle and the minima on its two sides, as rev-vdW-DF2 made them from a learned potential's path. They share the slab of 60 atoms, the k-mesh and the smearing. Both values are without spin, so that they can be compared. rev-vdW-DF2 found no moment at the saddle, though r²SCAN may have a lower, magnetic state. The minima needn't be the lowest states of the reactants and products, and a star marks what is adsorbed. This tests the programs, and says nothing of the functional's own error.", "bonded": {"before": "Mo to 2 Mo and 3 Si; H to 1 Si", "top": "Mo to 2 Mo and 4 Si", "after": "Mo to 2 Mo and 4 Si"}, "top_above_the_minimum_before_it_eV": {"our DFT code": 2.292, "VASP": 2.286, "difference": "0.006 eV, 0.3% of their mean size"}, "top_above_the_minimum_after_it_eV": {"our DFT code": 0.012, "VASP": 0.012, "difference": "0.000 eV, of values near zero"}, "run_times": ["r²SCAN+rVV10 single point on a slab in our DFT code, with a search for lower electronic states, 3 runs (63 atoms): 95 to 164 s each on 16 vCPUs (AMD EPYC, Intel Xeon)."]}